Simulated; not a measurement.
{"series": "The ideal strength of AlB2-type crystals in tension along [2 -1 -1 0]", "what_changes": "the crystal", "about": "These values are gathered from the members' own records, and the series may have further members that aren't given here. A pair of members is compared in the methods that have both. The methods disagree on it if two put it in opposite orders, each by more than any stated margin, and it's otherwise too close to tell if one is within that margin. Signs are counted likewise. A percentage is null where the mean size is within the margin. Agreement between methods doesn't show that they're right.", "quantities": [{"quantity": "the peak stress, in GPa", "methods_and_checks": ["The ideal strength is the first peak of the true stress against the engineering strain, along a path that keeps the cell's periodicity and the symmetry that the load leaves. It is an upper bound for a crystal with no defects, and real ones usually fail far below it. Each functional followed its own path in VASP 6.6.1 (a patched build). On the cases calculated so far, the main method missed its check against published measurements, most of them taken from abstracts or at second hand: the limit in tension should be at least the strength of the best whiskers, nanowires and sheets, and was 2.4 times that at the median of 31 axes. But it was over 10% below in 5, mostly fcc metals along [1 1 0], whose measurements are themselves doubtful. Over all, the order was right in 84% of the pairs whose measurements differ by over 30%."], "members": [{"member": "AlB2-type TiB2", "note": "In r²SCAN the path becomes unstable at very roughly 17.7% strain and 68.9 GPa, which is 92% of its highest stress, by a long elastic wave that runs along about (0, -1, 0) in x, y and z and moves the atoms along (0, 0, -1). The tests place it only between 68.7 and 71.9 GPa. Beyond that the crystal would leave this path. It may fail there, or turn into a less symmetric form that carries more, which wasn't followed.", "r2SCAN": 75.0, "PBEsol": 78.0, "RPBE": 69.6}, {"member": "AlB2-type ZrB2", "note": "In r²SCAN the path becomes unstable at very roughly 10.6% strain and 41.7 GPa, which is 70% of its highest stress, by a long elastic wave that runs along about (0, -1, 0) in x, y and z and moves the atoms along (0, 0, 1). The tests place it only between 40.3 and 46.5 GPa. Beyond that the crystal would leave this path. It may fail there, or turn into a less symmetric form that carries more, which wasn't followed.", "r2SCAN": 59.7, "PBEsol": 63.0, "RPBE": 56.1}, {"member": "AlB2-type HfB2", "note": "In r²SCAN the path becomes unstable at very roughly 10.9% strain and 45.5 GPa, which is 72% of its highest stress, by a long elastic wave that runs along about (0, -1, 0) in x, y and z and moves the atoms along (0, 0, 1). The tests place it only between 43.2 and 49.8 GPa. Beyond that the crystal would leave this path. It may fail there, or turn into a less symmetric form that carries more, which wasn't followed.", "r2SCAN": 63.1, "PBEsol": 65.1, "RPBE": 57.5}], "agreement": {"margin": 0.2, "all methods": {"on_each_member's_sign": {"agree": 3, "disagree": 0}, "on_each_pair's_order": {"agree": 3, "disagree": 0}}, "PBEsol against r2SCAN": {"on_each_member's_sign": {"agree": 3, "disagree": 0}, "on_each_pair's_order": {"agree": 3, "disagree": 0}, "mean_difference": 2.77, "mean_absolute_difference_as_percent_of_the_mean_size": 4.2, "mean_absolute_difference_in_changes_between_members_as_percent_of_their_mean_size": 8.5}, "RPBE against r2SCAN": {"on_each_member's_sign": {"agree": 3, "disagree": 0}, "on_each_pair's_order": {"agree": 3, "disagree": 0}, "mean_difference": -4.87, "mean_absolute_difference_as_percent_of_the_mean_size": 7.4, "mean_absolute_difference_in_changes_between_members_as_percent_of_their_mean_size": 13.1}}}, {"quantity": "the strain at the peak, in per cent", "methods_and_checks": ["The ideal strength is the first peak of the true stress against the engineering strain, along a path that keeps the cell's periodicity and the symmetry that the load leaves. It is an upper bound for a crystal with no defects, and real ones usually fail far below it. Each functional followed its own path in VASP 6.6.1 (a patched build). On the cases calculated so far, the main method missed its check against published measurements, most of them taken from abstracts or at second hand: the limit in tension should be at least the strength of the best whiskers, nanowires and sheets, and was 2.4 times that at the median of 31 axes. But it was over 10% below in 5, mostly fcc metals along [1 1 0], whose measurements are themselves doubtful. Over all, the order was right in 84% of the pairs whose measurements differ by over 30%."], "members": [{"member": "AlB2-type TiB2", "note": "In r²SCAN the path becomes unstable at very roughly 17.7% strain and 68.9 GPa, which is 92% of its highest stress, by a long elastic wave that runs along about (0, -1, 0) in x, y and z and moves the atoms along (0, 0, -1). The tests place it only between 68.7 and 71.9 GPa. Beyond that the crystal would leave this path. It may fail there, or turn into a less symmetric form that carries more, which wasn't followed.", "r2SCAN": 25.0, "PBEsol": 27.5, "RPBE": 25.0}, {"member": "AlB2-type ZrB2", "note": "In r²SCAN the path becomes unstable at very roughly 10.6% strain and 41.7 GPa, which is 70% of its highest stress, by a long elastic wave that runs along about (0, -1, 0) in x, y and z and moves the atoms along (0, 0, 1). The tests place it only between 40.3 and 46.5 GPa. Beyond that the crystal would leave this path. It may fail there, or turn into a less symmetric form that carries more, which wasn't followed.", "r2SCAN": 25.0, "PBEsol": 27.5, "RPBE": 25.0}, {"member": "AlB2-type HfB2", "note": "In r²SCAN the path becomes unstable at very roughly 10.9% strain and 45.5 GPa, which is 72% of its highest stress, by a long elastic wave that runs along about (0, -1, 0) in x, y and z and moves the atoms along (0, 0, 1). The tests place it only between 43.2 and 49.8 GPa. Beyond that the crystal would leave this path. It may fail there, or turn into a less symmetric form that carries more, which wasn't followed.", "r2SCAN": 25.0, "PBEsol": 27.5, "RPBE": 25.0}], "agreement": {"margin": 2.0, "all methods": {"on_each_member's_sign": {"agree": 3, "disagree": 0}, "on_each_pair's_order": {"agree": 0, "disagree": 0, "too_close_to_tell": 3}}, "PBEsol against r2SCAN": {"on_each_member's_sign": {"agree": 3, "disagree": 0}, "on_each_pair's_order": {"agree": 0, "disagree": 0, "too_close_to_tell": 3}, "mean_difference": 2.5, "mean_absolute_difference_as_percent_of_the_mean_size": 10.0, "mean_absolute_difference_in_changes_between_members_as_percent_of_their_mean_size": null}, "RPBE against r2SCAN": {"on_each_member's_sign": {"agree": 3, "disagree": 0}, "on_each_pair's_order": {"agree": 0, "disagree": 0, "too_close_to_tell": 3}, "mean_difference": 0.0, "mean_absolute_difference_as_percent_of_the_mean_size": 0.0, "mean_absolute_difference_in_changes_between_members_as_percent_of_their_mean_size": null}}}]}